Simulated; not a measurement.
{"formula": "Ce4TiO4Te4", "space_group": "C2/m", "property": "magnetic ground state among collinear orders", "method": {"name": "r²SCAN", "program": "dft", "known_error": "On compounds of Ce, Yb and the actinides in our tests, it told rightly whether a magnet has a net moment or is an antiferromagnet in 29 of 41, and gave moments to 30 of 43 that have no magnetic order. Its competing phases and elements may have used any of our builds. Put on one zero, their energies agreed within 0.13 meV per atom in nine of ten, but about one magnetic run in fifty ended in another state."}, "notes": ["The moments are spins alone, and a site's is that within a sphere whose radius is about 0.4 of its atom's shortest bond.", "A label such as Ce1 counts that element's sites, in the structure's order.", "The values with spin–orbit coupling rest on a further run, with no atom moved and the spins started along c. All the others leave it out. A small change in Ce's spin doesn't show that the coupling matters little.", "The polarisation is averaged over about 0.1 eV.", "r²SCAN leaves the 4f electron of trivalent Ce at the Fermi level, which can make an insulator a metal. A partly filled 4f shell has several states in r²SCAN, and a calculation can end in one that is up to 0.1 eV per atom above the lowest.", "r²SCAN can give a metal moments that are too large, or that the real one lacks, and can choose the wrong order.", "The moment on Ce is the spin alone, without the orbital moment, which opposes the spin and is usually larger."], "caution": "Some of these results are doubtful; see the notes after them.", "structure": {"cell": {"a": 17.178, "b": 4.014, "c": 10.077, "beta": 118.3}, "sites": [["Ce", "4i", 0.2181, 0, 0.3247], ["Ce", "4i", 0.4667, 0, 0.6694], ["Ti", "2a", 0, 0, 0], ["O", "4i", 0.054, 0, 0.2185], ["O", "4i", 0.3154, 0, 0.5894], ["Te", "4i", 0.1184, 0, 0.6374], ["Te", "4i", 0.3756, 0, 0.9859]], "relaxed_in": "r²SCAN", "starting_structure": "a guess, made by putting other elements into another crystal's structure, and relaxing or resizing it with learned potentials"}, "values": {"magnetic_order": "ferromagnetic", "kind_of_order_is_decided_in_this_method": false, "net_moment_μB_per_formula_unit": 4.0, "magnetisation_T": 0.15, "site_moments_μB": {"Ce1": 0.84, "Ce2": 0.88, "Ti": 0.25, "Te1": -0.04}, "spin_polarisation_at_fermi_level_percent": 100, "whole_band_gap_of_the_insulating_spin_eV": 0.88, "with_spin_orbit": {"sizes_of_spin_moments_μB": {"Ce": 0.85, "Ti": 0.25}, "net_spin_moment_μB_per_formula_unit": 3.96}, "without_it_on_the_same_k_points": {"sizes_of_spin_moments_μB": {"Ce": 0.86, "Ti": 0.25}, "net_spin_moment_μB_per_formula_unit": 4.0}, "list_of_orders": [{"order": "parallel spins", "energy_meV_per_magnetic_atom": 0}, {"order": "spins opposed in none of the Ti–Ti pairs at 4.01 Å, all of the Ce1–Ce1 pairs at 3.75 Å, none of the Ce1–Ce2 pairs at 3.78 Å and none of the Ce2–Ce2 pairs at 4.08 Å", "energy_meV_per_magnetic_atom": 0.3}, {"order": "spins opposed in none of the Ti–Ti pairs at 4.01 Å, none of the Ce1–Ce1 pairs at 3.75 Å, none of the Ce1–Ce2 pairs at 3.78 Å and all of the Ce2–Ce2 pairs at 4.08 Å", "energy_meV_per_magnetic_atom": 1.6}, {"order": "spins opposed in all of the Ti–Ti pairs at 4.01 Å, half of the Ce1–Ce1 pairs at 3.75 Å, half of the Ce1–Ce2 pairs at 3.78 Å and none of the Ce2–Ce2 pairs at 4.08 Å", "energy_meV_per_magnetic_atom": 3.9}]}, "ground_state": {"method": "r²SCAN", "program": "dft", "energy_above_hull_meV_per_atom": 0}, "notes_on_the_results": {"notes": ["By their coarse meshes of k-points, the list's energies can be several meV off.", "The magnetic order is undecided, since the lowest states are too close to rank with confidence. One of them has opposed spins and no net moment, and the values are for another.", "This is the lowest state found from 31 collinear starts. The list's distances and energies, per Ce, are from rougher runs with fewer k-points, on the structure relaxed from parallel spins. With the full k-points, and relaxed only where that promised a gain, the best other state lies 1.1 meV per Ce higher. The list leaves out further states, from +2.0 up.", "It is a half-metal, with its gap in the minority spin."]}}